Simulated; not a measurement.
{"formula": "TiMn6Si6", "space_group": "P6/mmm", "property": "plasma frequency and Fermi velocity", "method": {"name": "r²SCAN", "program": "The DFT code and BoltzTraP2 26.3.1", "known_error": "In our tests on 28 metals, its plasma frequencies missed the measured ones by 13% in the median and were mostly too high, most of all in the magnets Fe and FeSn, at 1.7 and 2.6 times the measured."}, "notes": ["BoltzTraP2 interpolated the bands from 2349 irreducible k-points. The sums over the Fermi surface are at 300 K, without spin–orbit coupling. The plasma frequency is Drude's, unscreened. All electrons are taken to have one mean free path λ, which isn't calculated. Correlations that make electrons heavier are left out.", "These are the figures of the magnetic order that is given, and can change much with that order.", "The remaining notes are on the crystal's structure and ground state.", "r²SCAN can give a metal moments that are too large, or that the real one lacks, and can choose the wrong order."], "structure": {"cell": {"a": 4.93, "c": 7.817}, "sites": [["Ti", "1a", 0, 0, 0], ["Mn", "6i", 0.5, 0, 0.249], ["Si", "2c", "1/3", "2/3", 0], ["Si", "2d", "1/3", "2/3", 0.5], ["Si", "2e", 0, 0, 0.3395]], "relaxed_in": "r²SCAN", "starting_structure": "a guess, made by putting other elements into a structure that a learned potential had relaxed, and scaling its cell"}, "values": {"plasma_frequency_eV": 1.69, "rms_fermi_velocity_1e5_m_per_s": 2.19, "resistivity_times_mean_free_path_1e-16_ohm_m2": 40.6, "lowest_plasma_frequency_eV": 1.67, "highest_plasma_frequency_eV": 1.72, "resistivity_times_mean_free_path_along_best_axis_1e-16_ohm_m2": 39.5, "resistivity_times_mean_free_path_along_worst_axis_1e-16_ohm_m2": 42.7}, "ground_state": {"method": "r²SCAN", "program": "dft", "energy_above_hull_meV_per_atom": 36, "magnetic_order": "antiferromagnetic"}, "notes_on_the_results": {"notes": ["The plasma frequency is 1.67 eV in the ab plane and 1.72 along c, with a root mean square of 1.69. On their own k-mesh, these sums have 0.29 states per eV and atom at the Fermi level.", "The resistivity times λ is 39.5 × 10⁻¹⁶ Ω m² in the ab plane and 42.7 along c, with a harmonic mean of 40.6."]}, "run_times": {"this_property": ["r²SCAN single point with band energies, 19 runs (26 atoms, 400 k-points, spin-polarised): from 33 s (bands at 28 k-points) to 2.5 min (bands at 320 k-points) on 16 vCPUs (AMD EPYC), summing to 28 min.", "BoltzTraP2, band interpolation and Boltzmann transport, 6 runs (26 atoms): from 4 s (16 bands, 28 irreducible k-points) to 58 s (18 bands, 2,349 irreducible k-points) on 4 vCPUs (AMD EPYC), summing to 93 s.", "Together these used 7.5 vCPU-hours."]}}